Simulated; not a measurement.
{"material": "F-43m BeS(110) on I-42d CuInS₂(101)", "family": "junctions of semiconductors and insulators", "design": {"substrate": "CuInS2", "film": "BeS", "fit": 1}, "method": "One abrupt interface between two stoichiometric slabs in vacuum, at 0 K, with the film strained to the substrate. Indices are on the axes of each space group's standard setting. Each crystal was relaxed beforehand in r²SCAN+rVV10 in VASP. The learned potential PET-MAD ranked its faces and endings, and with D3 chose the arrangement, and but for magnetic metals and some other magnets set the film's thinning and inner displacements and each slab's far face, which DFT holds as they are. r²SCAN+rVV10 in our DFT code (PAW, 480 eV, dipole correction) relaxed up to 6 Å on each side of the interface, and the same atoms of each slab alone, for up to three pairs of endings. The values are those of the pair with the highest work of separation less the cost of its two cuts, which is the potential's less what the bare slabs gain in DFT. Band edges are those of the unstrained bulk crystals in HSE06, plus any spin–orbit shift from r²SCAN in VASP, lined up by the atoms' potentials in each slab's middle, and followed to the interface along any field there.", "check_against_measurements": {"summary": "The valence offsets were compared with published measurements on 103 pairs, whatever face was measured, and the conduction offsets on 40, many of them derived from measured gaps. They were 0.91 and 0.93 eV off (root mean square). Half of the valence offsets were within 0.38 eV, but 19 missed by over 1 eV, and the worst by 3.9 eV. Sorted afterwards, those with a face that is said to be made neutral by a partly filled plane, or with a warning of a field, did no better than predicting no change, and those with a gap of over 6 eV were about 1.2 eV off. The work and the dipole are unchecked. About a fifth of the library was added after this comparison: most of its magnets, ordered alloys and semimetals, every crystal of over 24 atoms, and those with Pr, Nd or a noble gas.", "properties": {"valence offset": {"bar": "missed, with a mean error in a change of 0.92 eV, against a bar of 0.35 and 1.76 for predicting no change", "least_change_taken_as_resolved": "0.95 eV"}, "conduction offset": {"bar": "missed, with a mean error in a change of 0.70 eV, against a bar of 0.35 and 1.42 for predicting no change", "least_change_taken_as_resolved": "0.95 eV"}}}, "known_limit": "Our DFT code often warns that a k-mesh, which is shifted off Γ, lacks the crystal's symmetry. For 107 bulk crystals with that warning, the HSE06 gaps were within 0.1 eV of VASP's. Its effect on the slabs is untested.", "warnings": ["Nothing tests how far the two crystals would react in time, or whether this interface could be grown. Other faces, endings or oxygen contents can give very different values."], "substrate": {"formula": "CuInS2", "space_group": "I-42d", "lattice_lengths_A": [5.497, 5.497, 11.102], "face": "(101)", "cells_in_the_ending": 1, "outer_planes_before_relaxing": "S, In at 0.8 Å, S at 1.4 Å, In at 2.0 Å", "on_the_relaxed_bare_face": "each element's outermost atom lies at a depth of 0.0 Å for S, 1.3 Å for In and 3.1 Å for Cu", "hse06_gap_eV": 1.19, "r2scan_rvv10_gap_without_spin_orbit_coupling_eV": 0.36, "spin_orbit_coupling_included": true, "bare_ionisation_energy_eV": 5.98, "bare_electron_affinity_eV": 4.79}, "film": {"formula": "BeS", "space_group": "F-43m", "lattice_lengths_A": [4.865, 4.865, 4.865], "face": "(110)", "cells_in_the_ending": 1, "outer_planes_before_relaxing": "BeS, BeS at 1.7 Å", "on_the_relaxed_bare_face": "each element's outermost atom lies at a depth of 0.0 Å for S and 0.5 Å for Be", "note": "The lattice lengths are the unstrained crystal's, and the bare levels the strained film's.", "hse06_gap_eV": 4.08, "r2scan_rvv10_gap_without_spin_orbit_coupling_eV": 3.53, "spin_orbit_coupling_included": false, "bare_ionisation_energy_eV": 7.22, "bare_electron_affinity_eV": 3.14}, "fit": "6 cells of BeS(110) on 3 of CuInS₂(101), with [1-10] along [11-1], in 102.2 Å² and 252 atoms; the film is strained by +3.3% and −1.5% in the plane and −0.7% along its normal", "values": {"valence_offset_eV": -1.85, "conduction_offset_eV": 1.04, "work_of_separation_J_per_m2": 0.78, "shortest_distance_across_A": 2.05, "interface_dipole_eV": -0.61, "alignment": "straddling (type I), with the lower conduction edge in CuInS₂ and the higher valence edge in CuInS₂"}, "standard_errors": {"work_of_separation_J_per_m2": 0.03, "valence_offset_eV": 0.15, "conduction_offset_eV": 0.15, "interface_dipole_eV": 0.19, "shortest_distance_across_A": 0.01}, "definitions": {"valence_offset_eV": "The film's valence edge less the substrate's.", "conduction_offset_eV": "The film's conduction edge less the substrate's.", "work_of_separation_J_per_m2": "The energy to part the interface into two relaxed slabs, with the film still strained.", "shortest_distance_across_A": "The shortest distance between an atom of the substrate and one of the film.", "interface_dipole_eV": "How far joining raises the film's levels against the substrate's, from where a common vacuum level puts them.", "standard_errors": "Rough allowances for tied endings, a field in a slab, charge in r²SCAN's bands or a semimetal's gap on the k-mesh. They aren't statistical, and leave out the method's own error."}, "search": ["the learned potential PET-MAD, with D3's dispersion, relaxed 32 placings of 2 pairs of endings, and has a work of separation of 0.82 J/m² for this one", "CuInS₂ ends, before relaxing and in one cell of its face, in S, In at 0.8 Å, S at 1.4 Å, In at 2.0 Å", "BeS ends, before relaxing and in one cell of its face, in BeS, BeS at 1.7 Å"], "other_endings": ["in the same DFT with CuInS₂ ending in Cu, S at 0.6 Å, Cu at 1.2 Å, S at 1.7 Å, which ranks 0.06 J/m² behind: valence offset −1.54 eV, conduction offset +1.35 eV, dipole −0.22 eV and work of separation 0.71 J/m², with a bare ionisation energy of 5.90 eV for CuInS₂ and Be–S nearest across (its joined cell's furthest atom, of Cu, moved 1.38 Å; less sure, for a rearranged joined cell)", "another pair of endings ties with the first, in this ranking or in the potential's alone, so its values could have come first"], "bonding": "shortest distance across 2.05 Å (Be–S, the film's atom first); contacts within 1.17 times their covalent radii and 0.7 Å of both atoms' shortest: Be–S 2.9 per nm² at 2.05–2.08 Å, S–In 2.9 per nm² at 2.58–2.73 Å", "structure": {"cell_A": [[-2.749, 6.194, 0.0], [-13.743, -6.194, 0.0], [0.0, 0.0, 56.0]], "symbols": "Cu S Cu S In S In S Cu S Cu S In S In S Cu S Cu S In S In S Cu S Cu S In S In S Cu S Cu S In S In S Cu S Cu S In S In S Cu S Cu S In S In S Cu S Cu S In S In S Cu S Cu S In S In S Cu S Cu S In S In S Cu S Cu S In S In S Cu S Cu S In S In S Cu S Cu S In S In S Cu S Cu S In S In S Cu S Cu S In S In S Be S Be S Be S Be S Be S Be S Be S Be S Be S Be S Be S Be S Be S Be S Be S Be S Be S Be S Be S Be S Be S Be S Be S Be S Be S Be S Be S Be S Be S Be S Be S Be S Be S Be S Be S Be S Be S Be S Be S Be S Be S Be S Be S Be S Be S Be S Be S Be S Be S Be S Be S Be S Be S Be S Be S Be S Be S Be S Be S Be S Be S Be S Be S Be S Be S Be S", "substrate_atoms": 120, "positions_from_the_learned_potential_A": [[-5.5, 0.66, 7.42], [-9.53, 2.06, 6.78], [-5.19, 3.42, 8.07], [-1.51, -0.63, 8.25], [-8.35, 1.44, 8.83], [-6.77, 3.24, 9.62], [-5.5, -1.04, 10.2], [-9.6, 0.86, 10.94], [-5.48, 2.63, 11.42], [-4.28, 4.49, 12.03], [-8.25, 0.14, 12.65], [-6.87, 1.93, 13.12], [-5.5, -2.34, 13.88], [-3.96, -0.49, 14.5], [-5.5, 1.36, 15.11], [-4.12, 3.29, 15.87], [-2.75, -1.12, 16.34], [-7.03, 0.73, 16.96], [-8.25, 2.58, 17.58], [-4.12, -1.83, 18.05], [-5.5, 0.1, 18.81], [-9.46, 1.95, 19.42], [-5.5, 3.8, 20.04], [-1.37, -0.47, 20.8], [-8.25, 1.32, 21.27], [-7.03, 3.17, 21.89], [-5.5, -1.17, 22.5], [-9.62, 0.61, 22.97], [-5.5, 2.54, 23.73], [-3.96, 4.39, 24.35], [-8.25, 0.05, 24.96], [-6.9, 1.99, 25.69], [-5.54, -2.45, 26.26], [-4.31, -0.57, 26.77], [-5.52, 1.3, 27.38], [-9.57, 2.84, 27.96], [-2.79, -1.07, 28.69], [-6.55, 0.43, 29.2], [-8.15, 2.12, 29.92], [-6.98, 4.18, 30.48], [-13.75, -5.53, 7.42], [-4.03, 2.06, 6.78], [-13.43, -2.77, 8.07], [-12.5, -0.63, 8.25], [-2.85, 1.44, 8.83], [-15.02, -2.96, 9.62], [-2.75, 5.15, 10.2], [-4.1, 0.86, 10.94], [-13.73, -3.57, 11.42], [-12.53, -1.71, 12.03], [-2.75, 0.14, 12.65], [-1.37, 1.93, 13.12], [-2.75, 3.85, 13.88], [-14.96, -0.49, 14.5], [-13.74, -4.83, 15.11], [-12.37, -2.91, 15.87], [-13.74, -1.12, 16.34], [-1.53, 0.73, 16.96], [-2.75, 2.58, 17.58], [-15.12, -1.83, 18.05], [-13.74, -6.1, 18.81], [-3.96, 1.95, 19.42], [-13.74, -2.39, 20.04], [-12.37, -0.47, 20.8], [-2.75, 1.32, 21.27], [-1.53, 3.17, 21.89], [-2.75, 5.02, 22.5], [-4.12, 0.61, 22.97], [-13.74, -3.66, 23.73], [-12.21, -1.81, 24.35], [-2.75, 0.05, 24.96], [-1.43, 2.02, 25.68], [-2.77, 3.81, 26.25], [-15.28, -0.53, 26.8], [-13.84, -4.91, 27.39], [-4.24, 3.15, 27.87], [-13.73, -1.11, 28.7], [-1.38, 0.89, 29.23], [-2.84, 2.72, 29.87], [-15.64, -1.22, 30.26], [-11.0, 0.66, 7.42], [-12.28, -4.14, 6.78], [-7.94, -2.77, 8.07], [-7.0, -0.63, 8.25], [-11.1, -4.75, 8.83], [-9.52, -2.96, 9.62], [-10.99, -1.04, 10.2], [-12.35, -5.34, 10.94], [-8.23, -3.57, 11.42], [-7.03, -1.71, 12.03], [-13.74, 0.14, 12.65], [-9.62, -4.27, 13.12], [-10.99, -2.34, 13.88], [-9.46, -0.49, 14.5], [-10.99, 1.36, 15.11], [-6.87, -2.91, 15.87], [-8.25, -1.12, 16.34], [-12.53, 0.73, 16.96], [-10.99, -3.61, 17.58], [-9.62, -1.83, 18.05], [-10.99, 0.1, 18.81], [-12.21, -4.24, 19.42], [-8.25, -2.39, 20.04], [-6.87, -0.47, 20.8], [-10.99, -4.88, 21.27], [-9.78, -3.02, 21.89], [-10.99, -1.17, 22.5], [-15.12, 0.61, 22.97], [-8.25, -3.66, 23.73], [-6.71, -1.81, 24.35], [-13.74, 0.05, 24.96], [-9.62, -4.23, 25.71], [-11.06, -2.48, 26.26], [-9.72, -0.69, 26.79], [-11.0, 1.13, 27.35], [-12.48, -3.13, 27.96], [-8.12, -1.36, 28.63], [-12.18, 0.7, 29.25], [-10.99, -3.74, 29.86], [-9.94, -1.58, 30.3], [-10.08, 1.79, 48.72], [-13.09, -1.43, 49.22], [-11.99, -0.93, 47.5], [-11.54, 1.13, 47.45], [-10.39, 1.65, 45.73], [-13.13, -1.44, 45.76], [-11.99, -0.93, 44.05], [-11.53, 1.13, 44.05], [-10.39, 1.65, 42.34], [-13.14, -1.45, 42.34], [-11.99, -0.93, 40.63], [-11.53, 1.13, 40.63], [-10.39, 1.65, 38.93], [-13.14, -1.45, 38.93], [-11.99, -0.93, 37.22], [-11.53, 1.13, 37.22], [-10.39, 1.65, 35.56], [-13.12, -1.45, 35.53], [-11.97, -0.98, 33.82], [-11.59, 1.1, 33.85], [-10.21, 1.83, 32.6], [-13.0, -1.51, 32.11], [-14.66, -0.27, 48.72], [-3.93, 2.7, 49.22], [-2.83, 3.2, 47.5], [-2.37, 5.26, 47.45], [-14.97, -0.41, 45.73], [-3.97, 2.68, 45.76], [-2.83, 3.2, 44.05], [-2.37, 5.26, 44.05], [-14.97, -0.42, 42.34], [-3.97, 2.68, 42.34], [-2.83, 3.2, 40.63], [-2.37, 5.26, 40.63], [-14.97, -0.42, 38.93], [-3.97, 2.68, 38.93], [-2.83, 3.2, 37.22], [-2.37, 5.26, 37.22], [-14.96, -0.43, 35.53], [-3.98, 2.67, 35.5], [-2.84, 3.21, 33.81], [-2.34, 5.23, 33.8], [-14.86, -0.63, 32.11], [-4.07, 2.65, 32.09], [-5.5, 3.86, 48.72], [-8.51, 0.64, 49.22], [-7.41, 1.14, 47.5], [-6.96, 3.2, 47.45], [-5.81, 3.72, 45.73], [-8.55, 0.62, 45.76], [-7.41, 1.13, 44.05], [-6.95, 3.2, 44.05], [-5.81, 3.71, 42.34], [-8.55, 0.62, 42.34], [-7.41, 1.13, 40.63], [-6.95, 3.2, 40.63], [-5.81, 3.71, 38.93], [-8.55, 0.62, 38.93], [-7.41, 1.13, 37.22], [-6.95, 3.2, 37.22], [-5.82, 3.72, 35.53], [-8.56, 0.62, 35.5], [-7.4, 1.2, 33.81], [-6.95, 3.24, 33.81], [-5.81, 3.93, 32.16], [-8.6, 0.71, 32.13], [-8.7, -1.3, 48.72], [-11.71, -4.52, 49.22], [-10.62, -4.03, 47.5], [-10.16, -1.96, 47.45], [-9.01, -1.44, 45.73], [-11.76, -4.54, 45.76], [-10.62, -4.03, 44.05], [-10.16, -1.96, 44.05], [-9.02, -1.45, 42.34], [-11.76, -4.55, 42.34], [-10.62, -4.03, 40.63], [-10.16, -1.96, 40.63], [-9.02, -1.45, 38.93], [-11.76, -4.55, 38.93], [-10.62, -4.03, 37.22], [-10.16, -1.96, 37.22], [-9.01, -1.46, 35.52], [-11.77, -4.55, 35.5], [-10.62, -4.02, 33.81], [-10.13, -1.97, 33.8], [-8.97, -1.43, 32.11], [-11.82, -4.66, 32.09], [-13.28, -3.37, 48.72], [-2.55, -0.39, 49.22], [-1.46, 0.1, 47.5], [-1.0, 2.17, 47.45], [-13.59, -3.51, 45.73], [-2.59, -0.41, 45.76], [-1.46, 0.1, 44.05], [-1.0, 2.17, 44.05], [-13.6, -3.51, 42.34], [-2.6, -0.42, 42.34], [-1.46, 0.1, 40.63], [-1.0, 2.17, 40.63], [-13.6, -3.51, 38.93], [-2.6, -0.42, 38.93], [-1.46, 0.1, 37.22], [-1.0, 2.17, 37.22], [-13.6, -3.49, 35.57], [-2.6, -0.42, 35.55], [-1.41, 0.09, 33.88], [-1.02, 2.16, 33.86], [-13.34, -3.4, 32.58], [-2.47, -0.31, 32.2], [-4.12, 0.76, 48.72], [-7.13, -2.46, 49.22], [-6.04, -1.96, 47.5], [-5.58, 0.1, 47.45], [-4.43, 0.62, 45.73], [-7.17, -2.48, 45.76], [-6.04, -1.96, 44.05], [-5.58, 0.1, 44.05], [-4.44, 0.62, 42.34], [-7.18, -2.48, 42.34], [-6.04, -1.96, 40.63], [-5.58, 0.1, 40.63], [-4.44, 0.62, 38.93], [-7.18, -2.48, 38.93], [-6.04, -1.96, 37.22], [-5.58, 0.1, 37.22], [-4.44, 0.61, 35.54], [-7.18, -2.49, 35.51], [-6.06, -1.99, 33.79], [-5.62, 0.08, 33.82], [-4.16, 0.67, 32.56], [-7.18, -2.47, 32.06]], "relaxed_positions_A": [[-5.5, 0.66, 7.42], [-9.53, 2.06, 6.78], [-5.19, 3.42, 8.07], [-1.51, -0.63, 8.25], [-8.35, 1.44, 8.83], [-6.77, 3.24, 9.62], [-5.5, -1.04, 10.2], [-9.6, 0.86, 10.94], [-5.48, 2.63, 11.42], [-4.28, 4.49, 12.03], [-8.25, 0.14, 12.65], [-6.87, 1.93, 13.12], [-5.5, -2.34, 13.88], [-3.96, -0.49, 14.5], [-5.5, 1.36, 15.11], [-4.12, 3.29, 15.87], [-2.75, -1.12, 16.34], [-7.03, 0.73, 16.96], [-8.25, 2.58, 17.58], [-4.12, -1.83, 18.05], [-5.5, 0.1, 18.81], [-9.46, 1.95, 19.42], [-5.5, 3.8, 20.04], [-1.37, -0.47, 20.8], [-8.25, 1.32, 21.27], [-7.03, 3.17, 21.89], [-5.5, -1.17, 22.5], [-9.62, 0.61, 22.97], [-5.5, 2.54, 23.73], [-3.96, 4.39, 24.35], [-8.25, 0.05, 24.96], [-6.89, 1.99, 25.7], [-5.54, -2.45, 26.24], [-4.3, -0.57, 26.79], [-5.52, 1.29, 27.39], [-9.58, 2.86, 27.95], [-2.76, -1.06, 28.67], [-6.53, 0.44, 29.24], [-8.14, 2.14, 29.86], [-6.97, 4.19, 30.48], [-13.75, -5.53, 7.42], [-4.03, 2.06, 6.78], [-13.43, -2.77, 8.07], [-12.5, -0.63, 8.25], [-2.85, 1.44, 8.83], [-15.02, -2.96, 9.62], [-2.75, 5.15, 10.2], [-4.1, 0.86, 10.94], [-13.73, -3.57, 11.42], [-12.53, -1.71, 12.03], [-2.75, 0.14, 12.65], [-1.37, 1.93, 13.12], [-2.75, 3.85, 13.88], [-14.96, -0.49, 14.5], [-13.74, -4.83, 15.11], [-12.37, -2.91, 15.87], [-13.74, -1.12, 16.34], [-1.53, 0.73, 16.96], [-2.75, 2.58, 17.58], [-15.12, -1.83, 18.05], [-13.74, -6.1, 18.81], [-3.96, 1.95, 19.42], [-13.74, -2.39, 20.04], [-12.37, -0.47, 20.8], [-2.75, 1.32, 21.27], [-1.53, 3.17, 21.89], [-2.75, 5.02, 22.5], [-4.12, 0.61, 22.97], [-13.74, -3.66, 23.73], [-12.21, -1.81, 24.35], [-2.75, 0.05, 24.96], [-1.42, 2.02, 25.69], [-2.77, 3.81, 26.23], [-15.29, -0.52, 26.81], [-13.85, -4.91, 27.41], [-4.24, 3.15, 27.86], [-13.72, -1.09, 28.69], [-1.34, 0.89, 29.27], [-2.83, 2.72, 29.84], [-15.63, -1.23, 30.29], [-11.0, 0.66, 7.42], [-12.28, -4.14, 6.78], [-7.94, -2.77, 8.07], [-7.0, -0.63, 8.25], [-11.1, -4.75, 8.83], [-9.52, -2.96, 9.62], [-10.99, -1.04, 10.2], [-12.35, -5.34, 10.94], [-8.23, -3.57, 11.42], [-7.03, -1.71, 12.03], [-13.74, 0.14, 12.65], [-9.62, -4.27, 13.12], [-10.99, -2.34, 13.88], [-9.46, -0.49, 14.5], [-10.99, 1.36, 15.11], [-6.87, -2.91, 15.87], [-8.25, -1.12, 16.34], [-12.53, 0.73, 16.96], [-10.99, -3.61, 17.58], [-9.62, -1.83, 18.05], [-10.99, 0.1, 18.81], [-12.21, -4.24, 19.42], [-8.25, -2.39, 20.04], [-6.87, -0.47, 20.8], [-10.99, -4.88, 21.27], [-9.78, -3.02, 21.89], [-10.99, -1.17, 22.5], [-15.12, 0.61, 22.97], [-8.25, -3.66, 23.73], [-6.71, -1.81, 24.35], [-13.74, 0.05, 24.96], [-9.63, -4.23, 25.72], [-11.05, -2.47, 26.24], [-9.73, -0.67, 26.81], [-11.02, 1.15, 27.37], [-12.48, -3.12, 27.96], [-8.12, -1.33, 28.62], [-12.15, 0.7, 29.3], [-10.97, -3.73, 29.82], [-9.93, -1.58, 30.32], [-10.07, 1.79, 48.77], [-13.08, -1.43, 49.26], [-11.99, -0.93, 47.54], [-11.53, 1.13, 47.49], [-10.38, 1.65, 45.77], [-13.12, -1.45, 45.8], [-11.99, -0.93, 44.1], [-11.52, 1.13, 44.1], [-10.38, 1.65, 42.39], [-13.13, -1.45, 42.39], [-11.99, -0.93, 40.68], [-11.52, 1.13, 40.68], [-10.38, 1.65, 38.97], [-13.13, -1.45, 38.97], [-11.99, -0.93, 37.26], [-11.52, 1.13, 37.26], [-10.38, 1.66, 35.59], [-13.11, -1.45, 35.58], [-11.97, -0.98, 33.85], [-11.57, 1.11, 33.88], [-10.21, 1.82, 32.59], [-13.0, -1.5, 32.16], [-14.65, -0.27, 48.77], [-3.92, 2.7, 49.26], [-2.82, 3.2, 47.54], [-2.37, 5.26, 47.49], [-14.96, -0.42, 45.77], [-3.96, 2.68, 45.8], [-2.83, 3.2, 44.1], [-2.36, 5.26, 44.1], [-14.96, -0.42, 42.39], [-3.97, 2.68, 42.39], [-2.83, 3.2, 40.68], [-2.36, 5.26, 40.68], [-14.96, -0.42, 38.97], [-3.97, 2.68, 38.97], [-2.83, 3.2, 37.26], [-2.36, 5.26, 37.26], [-14.95, -0.43, 35.55], [-3.97, 2.68, 35.54], [-2.84, 3.21, 33.82], [-2.33, 5.23, 33.84], [-14.86, -0.62, 32.12], [-4.06, 2.65, 32.1], [-5.49, 3.86, 48.77], [-8.5, 0.64, 49.26], [-7.4, 1.13, 47.54], [-6.95, 3.2, 47.49], [-5.8, 3.71, 45.77], [-8.54, 0.62, 45.8], [-7.41, 1.13, 44.1], [-6.94, 3.2, 44.1], [-5.8, 3.71, 42.39], [-8.55, 0.61, 42.39], [-7.41, 1.13, 40.68], [-6.94, 3.2, 40.68], [-5.8, 3.71, 38.97], [-8.55, 0.61, 38.97], [-7.41, 1.13, 37.26], [-6.94, 3.2, 37.26], [-5.81, 3.72, 35.55], [-8.55, 0.62, 35.54], [-7.4, 1.2, 33.83], [-6.94, 3.23, 33.84], [-5.81, 3.92, 32.16], [-8.59, 0.72, 32.14], [-8.69, -1.31, 48.77], [-11.71, -4.53, 49.26], [-10.61, -4.03, 47.54], [-10.15, -1.97, 47.49], [-9.01, -1.45, 45.77], [-11.75, -4.54, 45.8], [-10.61, -4.03, 44.1], [-10.15, -1.97, 44.1], [-9.01, -1.45, 42.39], [-11.75, -4.55, 42.39], [-10.61, -4.03, 40.68], [-10.15, -1.97, 40.68], [-9.01, -1.45, 38.97], [-11.75, -4.55, 38.97], [-10.61, -4.03, 37.26], [-10.15, -1.97, 37.26], [-9.01, -1.46, 35.55], [-11.76, -4.55, 35.54], [-10.62, -4.02, 33.82], [-10.13, -1.97, 33.83], [-8.97, -1.42, 32.13], [-11.81, -4.64, 32.1], [-13.28, -3.37, 48.77], [-2.55, -0.4, 49.26], [-1.45, 0.1, 47.54], [-0.99, 2.16, 47.49], [-13.59, -3.51, 45.77], [-2.59, -0.42, 45.8], [-1.45, 0.1, 44.1], [-0.99, 2.16, 44.1], [-13.59, -3.51, 42.39], [-2.59, -0.42, 42.39], [-1.45, 0.1, 40.68], [-0.99, 2.16, 40.68], [-13.59, -3.51, 38.97], [-2.59, -0.42, 38.97], [-1.45, 0.1, 37.26], [-0.99, 2.16, 37.26], [-13.59, -3.5, 35.59], [-2.59, -0.42, 35.59], [-1.4, 0.09, 33.91], [-1.0, 2.16, 33.89], [-13.34, -3.4, 32.57], [-2.47, -0.32, 32.25], [-4.11, 0.76, 48.77], [-7.13, -2.46, 49.26], [-6.03, -1.96, 47.54], [-5.57, 0.1, 47.49], [-4.42, 0.62, 45.77], [-7.17, -2.48, 45.8], [-6.03, -1.97, 44.1], [-5.57, 0.1, 44.1], [-4.43, 0.62, 42.39], [-7.17, -2.48, 42.39], [-6.03, -1.97, 40.68], [-5.57, 0.1, 40.68], [-4.43, 0.62, 38.97], [-7.17, -2.48, 38.97], [-6.03, -1.97, 37.26], [-5.57, 0.1, 37.26], [-4.43, 0.61, 35.57], [-7.17, -2.48, 35.56], [-6.05, -1.98, 33.81], [-5.61, 0.09, 33.85], [-4.17, 0.66, 32.54], [-7.19, -2.47, 32.11]], "largest_force_eV_per_A": 0.024}, "run_times": ["structure search with the learned potential PET-MAD and D3 (252 atoms): 838 s on 16 vCPUs (AMD EPYC).", "r²SCAN+rVV10 potentials and edges of a bulk crystal in our DFT code, 2 runs (2 to 8 atoms): 4 to 5 s each on 16 vCPUs (AMD EPYC).", "HSE06 band edges of a bulk crystal in our DFT code, 2 runs (2 to 8 atoms): 6 to 9 s each on 16 vCPUs (AMD EPYC).", "r²SCAN+rVV10 relaxation of a slab in our DFT code, 5 runs (120 to 252 atoms): 114 to 1,091 s each on 16 vCPUs (AMD EPYC).", "r²SCAN+rVV10 single point of a slab in our DFT code, 5 runs (120 to 252 atoms): 58 to 483 s each on 16 vCPUs (AMD EPYC)."]}